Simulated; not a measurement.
{"subject": "Diffusion of P along the Σ3 (111)[1-10] symmetric tilt boundary of Rh (fcc)", "series": ["Solutes and the host's own atoms diffusing along the Σ3 (111)[1-10] symmetric tilt boundary of Rh (fcc), in which the moving element changes", "Diffusion of P along grain boundaries of Rh (fcc), in which the boundary changes", "Diffusion of P along the Σ3 (111)[1-10] symmetric tilt boundary of metals, in which the host changes"], "method": "Plane-wave PAW r²SCAN, at a cutoff of 450 eV, with no spin–orbit coupling, zero-point energy, tunnelling or entropy. The periodic cell has 144 sites and one defect, 9.3 Å from its images. Its size is fixed, as are the atoms at its second boundary, 13.2 Å away. The perfect crystal's cell has 108 sites, and meshes that are about as dense. A learned potential proposed the defect's forms and the hops between them, some of several atoms at once, within about 4.5 Å of the boundary. An optimiser of ours then relaxed on r²SCAN's forces the forms that might be lowest, and the forms and saddles of the lowest routes, aiming at 0.03 eV/Å, on 6 k-points and with a Gaussian smearing of 0.25 eV. Those runs had no spin. Hops in which atoms pass from site to site in a ring round the cell were left out. Each relaxed hop was traced from end to end, in steps that move no atom by more than about 1 Å, so a short one may have no points but its ends and its top. No frequencies were calculated. Each energy is a single point on 30 k-points, with a search for lower electronic states, extrapolated from a smearing of 0.15 eV. There the program solves a few k-points and interpolates to the rest, and the search's trials take a coarser mesh. The other methods are such single points on r²SCAN's deciding structures, on 30 k-points, scaled to their own volume of Rh: PBEsol (360 eV, lengths × 0.9943) and RPBE (360 eV, lengths × 1.0142). Lengths, charges and moments are r²SCAN's. A route is a chain of hops that carries P on without end, at least partly along the named direction, and its migration barrier is its highest point over that defect's lowest form. A guest and its vacancy or extra atom travel together, within about half the cell's width, so routes on which they part are left out. Each activation energy counts from the lowest state in its own cell, so where the boundary binds the mover it can have a higher one than the crystal and still carry more. An activation energy adds the cost of forming that defect from the lowest state of P in the same cell, with the host's atoms taken from or given to the perfect crystal.", "known_errors": "In random cases without a gap, a second search, twice as hard and on another potential, changed the easiest direction's value by 0.03 eV on average (2% of the mean value), and by over 0.1 eV in 4 of 32, and the other direction's by 0.02 eV on average (1% of the mean value), and by over 0.1 eV in 3 of 32. In tests, mostly of metals' grain boundaries, a new search in a cell of about twice the area changed the easiest direction's value by 0.15 eV on average (8% of the mean value), and by over 0.1 eV in 7 of 12, and the other direction's by 0.13 eV on average (6% of the mean value), and by over 0.1 eV in 3 of 11. One ordered boundary or interface at 0 K isn't a real one, which is more disordered and has many routes.", "lab_check": "This sort missed its lab check, of activation energies in metals. Differences between guests in one metal were off by 0.41 eV, or 148% of their measured size. Differences between metals' self-diffusion were off by 0.50 eV, or 54% of their measured size. Most guests' measurements are of the triple product, which includes segregation, and were compared with the route's top over the guest in the perfect crystal. The median of three of our higher-energy boundaries stood for a polycrystal. Each was taken in its easiest direction, though a real polycrystal needs the harder ones too.", "clean_boundary": {"method": "r²SCAN", "crystal": "fcc", "sigma": 3, "disorientation_deg": 60.0, "energy_J_m2": 0.133, "excess_volume_A": 0.0, "work_of_separation_J_m2": 4.39, "roomiest_hole_radius_A": 1.9, "roomiest_hole_radius_in_the_bulk_A": 1.9, "repeat_in_coincidence_cells": 1, "found_by": "A search of 3,485 trials on interatomic potentials, ranked by the learned PET-MAD, varied the grains' slide, the boundary's number of atoms and its repeat, at the crystal's composition. r²SCAN relaxed the lowest candidates, and this is the lowest of those that ended soundly, or the simplest that ties with it."}, "in_the_perfect_crystal": [{"defect": "P on a site", "searched": {"PET-MAD": {"starts": 5, "forms": 1}, "r²SCAN": {"forms": 1}}, "forms": [{"form": "A", "P": {"neighbours_A": {"Rh": [2.61, 2.62, 2.63, 2.64, 2.65, 2.67, 2.67, 2.68, 2.68, 2.7, 2.71, 2.71]}, "next_atom_beyond_those_A": 3.76, "Voronoi_volume_A3": 13.4, "from_the_nearest_Rh_site_A": 0.06, "Bader_charge_e": -0.1}, "over_the_lowest_form_eV": {"r²SCAN": 0.0}}], "lowest_form_over_the_lowest_state_of_P_here_eV": {"r²SCAN": 0.0, "PBEsol": 0.0, "RPBE": 0.0}}, {"defect": "P in place of Rh, with one Rh vacancy", "searched": {"PET-MAD": {"starts": 20, "forms": 6, "paths": 21}, "r²SCAN": {"forms": 1, "paths": 2, "further_tops_looked_at": 1}}, "forms": [{"form": "A", "P": {"neighbours_A": {"Rh": [2.26, 2.26, 2.27, 2.27]}, "next_atom_beyond_those_A": 3.0, "Voronoi_volume_A3": 16.0, "from_the_nearest_Rh_site_A": 1.34, "Bader_charge_e": 0.22}, "emptiest_Rh_site_before_it_was_emptied": {"neighbours_A": {"Rh": [2.69, 2.69, 2.69, 2.69, 2.69, 2.69, 2.69, 2.69, 2.69, 2.69, 2.69, 2.69]}, "next_atom_beyond_those_A": 3.8, "Voronoi_volume_A3": 13.7}, "nearest_atom_to_that_site_now_A": 1.35, "P_to_that_A": 1.35, "over_the_lowest_form_eV": {"r²SCAN": 0.0}}], "lowest_form_over_the_lowest_state_of_P_here_eV": {"r²SCAN": 1.33, "PBEsol": 1.72, "RPBE": 1.25}, "main_hops": [{"hop": 1, "between_forms": ["A", "A"], "atoms_that_move_A": [["Rh", 2.58], ["Rh", 2.58], ["P", 1.9]], "P_at_the_top": {"neighbours_A": {"Rh": [2.22, 2.33, 2.33, 2.4, 2.4, 2.63, 2.67, 2.67]}, "next_atom_beyond_those_A": 2.9, "Voronoi_volume_A3": 12.1, "Bader_charge_e": 0.1}, "top_over_its_two_ends_eV": {"r²SCAN": [0.74, 0.74]}, "top_over_the_lowest_form_eV": {"r²SCAN": 0.74}}], "lowest_route_in_any_direction": {"hops_in_a_repeat": 2, "repeat_A": 3.8, "highest_hop": 1, "migration_barrier_eV": {"r²SCAN": 0.74, "PBEsol": 0.79, "RPBE": 0.65}}}, {"defect": "P as an interstitial, or on a site beside an interstitial Rh atom", "searched": {"PET-MAD": {"starts": 41, "forms": 2, "paths": 21}, "r²SCAN": {"forms": 2, "paths": 3}}, "forms": [{"form": "A", "P": {"neighbours_A": {"Rh": [2.15, 2.15, 2.15, 2.15, 2.15, 2.15]}, "next_atom_beyond_those_A": 3.33, "Voronoi_volume_A3": 9.9, "from_the_nearest_Rh_site_A": 1.9, "Bader_charge_e": 0.57}, "over_the_lowest_form_eV": {"r²SCAN": 0.0}}, {"form": "B", "P": {"neighbours_A": {"Rh": [2.06, 2.06, 2.06, 2.06]}, "next_atom_beyond_those_A": 3.16, "Voronoi_volume_A3": 11.9, "from_the_nearest_Rh_site_A": 1.64, "Bader_charge_e": 0.93}, "over_the_lowest_form_eV": {"r²SCAN": 2.03}}], "lowest_form_over_the_lowest_state_of_P_here_eV": {"r²SCAN": 1.03, "PBEsol": 1.43, "RPBE": 0.8}, "main_hops": [{"hop": 1, "between_forms": ["A", "B"], "atoms_that_move_A": [["P", 1.64]], "P_at_the_top": {"neighbours_A": {"Rh": [2.03, 2.03, 2.03, 2.19]}, "next_atom_beyond_those_A": 2.81, "Voronoi_volume_A3": 11.4, "Bader_charge_e": 0.9}, "top_over_its_two_ends_eV": {"r²SCAN": [2.13, 0.11]}, "top_over_the_lowest_form_eV": {"r²SCAN": 2.13}}], "lowest_route_in_any_direction": {"hops_in_a_repeat": 2, "repeat_A": 2.69, "highest_hop": 1, "migration_barrier_eV": {"r²SCAN": 2.13, "PBEsol": 2.21, "RPBE": 1.97}}}], "at_the_boundary": [{"defect": "P on a site", "searched": {"PET-MAD": {"starts": 15, "forms": 3}, "r²SCAN": {"forms": 3}}, "forms": [{"form": "A", "P": {"height_A": 1.95, "neighbours_A": {"Rh": [2.47, 2.47, 2.48, 2.65, 2.65, 2.67, 2.67, 2.68, 2.68, 2.88, 2.89, 2.89]}, "next_atom_beyond_those_A": 3.66, "Voronoi_volume_A3": 13.3, "from_the_nearest_Rh_site_A": 0.25, "Bader_charge_e": -0.06}, "over_the_lowest_form_eV": {"r²SCAN": 0.0}}, {"form": "B", "P": {"height_A": 0.03, "neighbours_A": {"Rh": [2.5, 2.51, 2.58, 2.6, 2.63, 2.65, 2.66, 2.7, 2.75, 2.8, 2.82, 2.85]}, "next_atom_beyond_those_A": 3.65, "Voronoi_volume_A3": 13.3, "from_the_nearest_Rh_site_A": 0.19, "Bader_charge_e": -0.09}, "over_the_lowest_form_eV": {"r²SCAN": 0.0}}, {"form": "C", "P": {"height_A": 4.27, "neighbours_A": {"Rh": [2.51, 2.55, 2.56, 2.61, 2.62, 2.62, 2.72, 2.72, 2.73, 2.77, 2.78, 2.83]}, "next_atom_beyond_those_A": 3.66, "Voronoi_volume_A3": 13.3, "from_the_nearest_Rh_site_A": 0.16, "Bader_charge_e": -0.08}, "over_the_lowest_form_eV": {"r²SCAN": 0.07}}], "lowest_form_over_the_lowest_state_of_P_here_eV": {"r²SCAN": 0.0, "PBEsol": 0.0, "RPBE": 0.0}}, {"defect": "P in place of Rh, with one Rh vacancy", "searched": {"PET-MAD": {"starts": 59, "forms": 28, "paths": 148}, "r²SCAN": {"forms": 3, "paths": 2, "further_tops_looked_at": 11}}, "forms": [{"form": "A", "P": {"height_A": 0.0, "neighbours_A": {"Rh": [2.21, 2.25, 2.25, 2.38]}, "next_atom_beyond_those_A": 2.97, "Voronoi_volume_A3": 16.0, "from_the_nearest_Rh_site_A": 1.34, "Bader_charge_e": 0.22}, "emptiest_Rh_site_before_it_was_emptied": {"height_A": 0.0, "neighbours_A": {"Rh": [2.69, 2.69, 2.69, 2.69, 2.69, 2.69, 2.69, 2.69, 2.69, 2.69, 2.69, 2.69]}, "next_atom_beyond_those_A": 3.8, "Voronoi_volume_A3": 13.8}, "nearest_atom_to_that_site_now_A": 1.35, "P_to_that_A": 1.35, "over_the_lowest_form_eV": {"r²SCAN": 0.0}}, {"form": "B", "P": {"height_A": 2.22, "neighbours_A": {"Rh": [2.25, 2.25, 2.26, 2.27]}, "next_atom_beyond_those_A": 2.99, "Voronoi_volume_A3": 15.9, "from_the_nearest_Rh_site_A": 1.34, "Bader_charge_e": 0.23}, "emptiest_Rh_site_before_it_was_emptied": {"height_A": 2.2, "neighbours_A": {"Rh": [2.68, 2.68, 2.68, 2.69, 2.69, 2.69, 2.69, 2.69, 2.69, 2.69, 2.69, 2.69]}, "next_atom_beyond_those_A": 3.8, "Voronoi_volume_A3": 13.7}, "nearest_atom_to_that_site_now_A": 1.35, "P_to_that_A": 1.35, "over_the_lowest_form_eV": {"r²SCAN": 0.05}}], "lowest_form_over_the_lowest_state_of_P_here_eV": {"r²SCAN": 1.14, "PBEsol": 1.52, "RPBE": 1.09}, "main_hops": [{"hop": 1, "between_forms": ["B", "B"], "atoms_that_move_A": [["Rh", 2.55], ["P", 1.35]], "P_at_the_top": {"height_A": 1.96, "neighbours_A": {"Rh": [2.22, 2.32, 2.33, 2.4, 2.4, 2.6, 2.67, 2.67]}, "next_atom_beyond_those_A": 2.9, "Voronoi_volume_A3": 12.1, "Bader_charge_e": 0.11}, "top_over_its_two_ends_eV": {"r²SCAN": [0.62, 0.62]}, "top_over_the_lowest_form_eV": {"r²SCAN": 0.66}}, {"hop": 2, "between_forms": ["B", "B"], "atoms_that_move_A": [["Rh", 2.56], ["P", 1.33]], "P_at_the_top": {"height_A": 2.41, "neighbours_A": {"Rh": [2.21, 2.33, 2.33, 2.41, 2.41, 2.59, 2.67, 2.68]}, "next_atom_beyond_those_A": 2.92, "Voronoi_volume_A3": 12.1, "Bader_charge_e": 0.11}, "top_over_its_two_ends_eV": {"r²SCAN": [0.62, 0.62]}, "top_over_the_lowest_form_eV": {"r²SCAN": 0.67}}], "lowest_route_along_[1-10]": {"hops_in_a_repeat": 2, "repeat_A": {"[1-10]": 1.34, "[11-2]": 2.33}, "highest_hop": 2, "migration_barrier_eV": {"r²SCAN": 0.67, "PBEsol": 0.76, "RPBE": 0.61}}, "lowest_route_along_[11-2]": {"hops_in_a_repeat": 2, "repeat_A": {"[1-10]": 1.34, "[11-2]": 2.33}, "highest_hop": 2, "migration_barrier_eV": {"r²SCAN": 0.67, "PBEsol": 0.76, "RPBE": 0.61}}}, {"defect": "P as an interstitial, or on a site beside an interstitial Rh atom", "searched": {"PET-MAD": {"starts": 85, "forms": 9, "paths": 50}, "r²SCAN": {"forms": 3, "paths": 2}}, "forms": [{"form": "A", "P": {"height_A": 3.27, "neighbours_A": {"Rh": [2.15, 2.15, 2.15, 2.15, 2.15, 2.15]}, "next_atom_beyond_those_A": 3.31, "Voronoi_volume_A3": 9.9, "from_the_nearest_Rh_site_A": 1.88, "Bader_charge_e": 0.56}, "over_the_lowest_form_eV": {"r²SCAN": 0.0}}, {"form": "B", "P": {"height_A": 1.16, "neighbours_A": {"Rh": [2.14, 2.14, 2.14, 2.15, 2.15, 2.15]}, "next_atom_beyond_those_A": 3.29, "Voronoi_volume_A3": 9.8, "from_the_nearest_Rh_site_A": 1.87, "Bader_charge_e": 0.56}, "over_the_lowest_form_eV": {"r²SCAN": 0.2}}, {"form": "C", "P": {"height_A": 0.69, "neighbours_A": {"Rh": [2.04, 2.09, 2.09, 2.09]}, "next_atom_beyond_those_A": 2.92, "Voronoi_volume_A3": 11.7, "from_the_nearest_Rh_site_A": 1.51, "Bader_charge_e": 0.85}, "over_the_lowest_form_eV": {"r²SCAN": 1.43}}], "lowest_form_over_the_lowest_state_of_P_here_eV": {"r²SCAN": 1.09, "PBEsol": 1.5, "RPBE": 0.87}, "main_hops": [{"hop": 1, "between_forms": ["B", "C"], "atoms_that_move_A": [["P", 1.61]], "P_at_the_top": {"height_A": 0.74, "neighbours_A": {"Rh": [2.03, 2.06, 2.06, 2.19]}, "next_atom_beyond_those_A": 2.79, "Voronoi_volume_A3": 11.4, "Bader_charge_e": 0.8}, "top_over_its_two_ends_eV": {"r²SCAN": [1.27, 0.04]}, "top_over_the_lowest_form_eV": {"r²SCAN": 1.46}}], "lowest_route_along_[1-10]": {"hops_in_a_repeat": 2, "repeat_A": {"[1-10]": 1.34, "[11-2]": 2.33}, "highest_hop": 1, "migration_barrier_eV": {"r²SCAN": 1.46, "PBEsol": 1.56, "RPBE": 1.4}}, "lowest_route_along_[11-2]": {"hops_in_a_repeat": 2, "repeat_A": {"[1-10]": 1.34, "[11-2]": 2.33}, "highest_hop": 1, "migration_barrier_eV": {"r²SCAN": 1.46, "PBEsol": 1.56, "RPBE": 1.4}}}], "result": {"in the perfect crystal": {"carried_in_r²SCAN_by": "P in place of Rh, with one Rh vacancy", "activation_energy_eV": {"r²SCAN": 2.07, "PBEsol": 2.51, "RPBE": 1.89}}, "along [1-10]": {"carried_in_r²SCAN_by": "P in place of Rh, with one Rh vacancy", "activation_energy_eV": {"r²SCAN": 1.81, "PBEsol": 2.29, "RPBE": 1.7}}, "along [11-2]": {"carried_in_r²SCAN_by": "P in place of Rh, with one Rh vacancy", "activation_energy_eV": {"r²SCAN": 1.81, "PBEsol": 2.29, "RPBE": 1.7}}, "segregation_energy_eV_negative_if_bound": {"r²SCAN": -0.07, "PBEsol": -0.08, "RPBE": -0.08}, "easiest_top_over_the_lowest_state_in_the_perfect_crystal_eV": {"r²SCAN": 1.74, "PBEsol": 2.21, "RPBE": 1.62}, "easiest_direction_less_the_perfect_crystal_eV": {"r²SCAN": -0.26, "PBEsol": -0.22, "RPBE": -0.19}, "agreement": "The methods agree on the sign. In r²SCAN, PBEsol and RPBE the activation energy is lower along the boundary. They span 0.07 eV, or 27% of the largest.", "with_the_segregation_energy_counted": {"about": "That difference plus the segregation energy is the change in the activation energy of the flux of P, while it's dilute and in equilibrium with the perfect crystal. A strongly bound one soon fills its sites, and then gains less.", "easiest_direction_less_the_perfect_crystal_eV": {"r²SCAN": -0.33, "PBEsol": -0.3, "RPBE": -0.27}, "agreement": "The methods agree on the sign. In r²SCAN, PBEsol and RPBE that flux has a lower activation energy along the boundary. They span 0.06 eV, or 18% of the largest."}, "log10_rates": {"about": "The common logarithm of (kT/h) exp(−E/kT), per second, with that activation energy as E. The prefactor is assumed, and entropies and correlation are left out, so it may be off by a few powers of ten.", "at_100_C": {"easiest direction": {"r²SCAN": -11.6, "PBEsol": -18.0, "RPBE": -10.1, "spread": 7.9}, "perfect crystal": {"r²SCAN": -15.1, "PBEsol": -21.0, "RPBE": -12.6, "spread": 8.4}}, "at_400_C": {"easiest direction": {"r²SCAN": -0.4, "PBEsol": -4.0, "RPBE": 0.4, "spread": 4.4}, "perfect crystal": {"r²SCAN": -2.4, "PBEsol": -5.6, "RPBE": -1.0, "spread": 4.6}}}}, "structures": {"of": "P in place of Rh, with one Rh vacancy, at the boundary, relaxed in r²SCAN", "cell_A": [[8.0623, 4.6548, 0.0], [-8.0623, 4.6548, 0.0], [0.0, 0.0, 26.3366]], "boundary_at_z_A": 13.17, "symbols": "Rh Rh Rh Rh Rh Rh Rh Rh Rh Rh Rh Rh Rh Rh Rh Rh Rh Rh Rh Rh Rh Rh Rh Rh Rh Rh Rh Rh Rh Rh Rh Rh Rh Rh Rh Rh Rh Rh Rh Rh Rh Rh Rh Rh Rh Rh Rh Rh Rh Rh Rh Rh Rh Rh Rh Rh Rh Rh Rh Rh Rh Rh Rh Rh Rh Rh Rh Rh Rh Rh Rh Rh Rh Rh Rh Rh Rh Rh Rh Rh Rh Rh Rh Rh Rh Rh Rh Rh Rh Rh Rh Rh Rh Rh Rh Rh Rh Rh Rh Rh Rh Rh Rh Rh Rh Rh Rh Rh Rh Rh Rh Rh Rh Rh Rh Rh Rh Rh Rh Rh Rh Rh Rh Rh Rh Rh Rh Rh Rh Rh Rh Rh Rh Rh Rh Rh Rh Rh Rh Rh Rh Rh P", "lowest_form_A": [[-3.36, 5.82, 0.0], [-2.02, 3.49, 0.0], [-0.67, 5.82, 0.0], [0.67, 8.15, 0.0], [0.67, 3.49, 0.0], [2.02, 5.82, 0.0], [3.36, 8.15, 0.0], [2.02, 1.16, 0.0], [3.36, 3.49, 0.0], [4.7, 5.82, 0.0], [6.05, 3.49, 0.0], [7.39, 5.82, 0.0], [-4.7, 5.04, 2.2], [-2.02, 6.59, 4.39], [-3.36, 5.82, 6.6], [-4.7, 5.04, 8.79], [-2.03, 6.6, 10.98], [-2.03, 6.6, 15.35], [-4.7, 5.04, 17.55], [-3.36, 5.82, 19.74], [-2.02, 6.59, 21.94], [-4.7, 5.04, 24.13], [-3.36, 2.72, 2.2], [-0.68, 4.26, 4.39], [-2.02, 3.49, 6.6], [-3.36, 2.71, 8.79], [-0.67, 4.25, 10.98], [-0.67, 4.25, 15.35], [-3.36, 2.71, 17.55], [-2.02, 3.49, 19.74], [-0.68, 4.26, 21.94], [-3.36, 2.72, 24.13], [-2.02, 5.04, 2.2], [0.67, 6.59, 4.4], [-0.68, 5.82, 6.59], [-2.02, 5.04, 8.8], [0.68, 6.6, 10.98], [-0.73, 5.79, 13.17], [0.68, 6.6, 15.36], [-2.02, 5.04, 17.54], [-0.68, 5.82, 19.75], [0.67, 6.59, 21.94], [-2.02, 5.04, 24.14], [-0.67, 7.37, 2.2], [2.01, 8.92, 4.39], [0.66, 8.14, 6.6], [-0.67, 7.36, 8.79], [2.02, 8.93, 10.98], [0.66, 8.14, 13.17], [2.02, 8.93, 15.36], [-0.67, 7.36, 17.55], [0.66, 8.14, 19.74], [2.01, 8.92, 21.94], [-0.67, 7.37, 24.13], [-0.67, 2.71, 2.2], [2.01, 4.26, 4.39], [0.67, 3.48, 6.6], [-0.68, 2.72, 8.79], [2.01, 4.27, 10.98], [0.66, 3.46, 13.17], [2.01, 4.27, 15.35], [-0.68, 2.72, 17.55], [0.67, 3.48, 19.74], [2.01, 4.27, 21.94], [-0.67, 2.71, 24.13], [0.67, 5.04, 2.2], [3.36, 6.59, 4.39], [2.01, 5.81, 6.6], [0.67, 5.04, 8.79], [3.37, 6.59, 10.98], [2.0, 5.81, 13.17], [3.37, 6.59, 15.36], [0.67, 5.04, 17.55], [2.01, 5.81, 19.74], [3.36, 6.59, 21.94], [0.67, 5.04, 24.13], [2.01, 7.37, 2.21], [4.7, 8.92, 4.39], [3.35, 8.14, 6.59], [2.02, 7.37, 8.79], [4.74, 8.94, 11.06], [3.36, 8.14, 13.17], [4.74, 8.94, 15.28], [2.02, 7.37, 17.55], [3.36, 8.14, 19.74], [4.7, 8.92, 21.94], [2.01, 7.37, 24.13], [0.67, 0.39, 2.2], [3.36, 1.94, 4.39], [2.01, 1.16, 6.59], [0.67, 0.39, 8.79], [3.36, 1.94, 11.0], [2.03, 1.17, 13.17], [3.36, 1.94, 15.34], [0.67, 0.39, 17.55], [2.01, 1.16, 19.75], [3.36, 1.94, 21.94], [0.67, 0.39, 24.13], [2.01, 2.72, 2.2], [4.7, 4.27, 4.4], [3.36, 3.49, 6.59], [2.01, 2.72, 8.79], [4.7, 4.26, 10.98], [3.37, 3.47, 13.17], [4.71, 4.26, 15.36], [2.01, 2.72, 17.55], [3.36, 3.49, 19.75], [4.7, 4.27, 21.94], [2.01, 2.71, 24.13], [3.36, 5.04, 2.2], [6.04, 6.59, 4.39], [4.7, 5.82, 6.59], [3.36, 5.04, 8.79], [6.05, 6.59, 10.99], [4.72, 5.83, 13.17], [6.05, 6.59, 15.34], [3.36, 5.04, 17.55], [4.7, 5.82, 19.75], [6.04, 6.59, 21.94], [3.36, 5.04, 24.13], [4.7, 2.72, 2.2], [7.39, 4.26, 4.39], [6.04, 3.49, 6.6], [4.7, 2.71, 8.79], [7.39, 4.26, 10.98], [6.02, 3.49, 13.17], [7.39, 4.26, 15.35], [4.7, 2.71, 17.55], [6.04, 3.49, 19.74], [7.39, 4.26, 21.94], [4.7, 2.72, 24.13], [6.05, 5.04, 2.2], [8.73, 6.59, 4.4], [7.38, 5.82, 6.59], [6.04, 5.04, 8.79], [8.73, 6.6, 10.98], [7.38, 5.84, 13.17], [8.73, 6.6, 15.36], [6.04, 5.04, 17.55], [7.39, 5.82, 19.75], [8.73, 6.59, 21.94], [6.04, 5.04, 24.13], [-2.64, 4.68, 13.17]], "top_of_the_easiest_route_A": [[-3.36, 5.82, 0.0], [-2.02, 3.49, 0.0], [-0.67, 5.82, 0.0], [0.67, 8.15, 0.0], [0.67, 3.49, 0.0], [2.02, 5.82, 0.0], [3.36, 8.15, 0.0], [2.02, 1.16, 0.0], [3.36, 3.49, 0.0], [4.7, 5.82, 0.0], [6.05, 3.49, 0.0], [7.39, 5.82, 0.0], [-4.7, 5.05, 2.2], [-2.02, 6.61, 4.38], [-3.37, 5.83, 6.56], [-4.7, 5.04, 8.8], [-3.36, 5.76, 13.2], [-2.02, 6.57, 15.36], [-4.71, 5.02, 17.55], [-3.36, 5.8, 19.75], [-2.02, 6.58, 21.95], [-4.7, 5.04, 24.14], [-3.36, 2.72, 2.2], [-0.67, 4.27, 4.38], [-2.02, 3.5, 6.57], [-3.35, 2.74, 8.82], [-2.02, 3.45, 13.22], [-0.67, 4.23, 15.37], [-3.36, 2.69, 17.56], [-2.02, 3.47, 19.75], [-0.67, 4.26, 21.95], [-3.36, 2.71, 24.14], [-2.02, 5.05, 2.2], [0.67, 6.61, 4.38], [-0.66, 5.84, 6.56], [-2.02, 5.04, 8.65], [0.58, 6.49, 10.98], [-0.68, 5.76, 13.2], [0.67, 6.57, 15.37], [-2.02, 5.02, 17.56], [-0.68, 5.8, 19.75], [0.67, 6.58, 21.95], [-2.02, 5.04, 24.14], [-0.67, 7.38, 2.2], [2.01, 8.93, 4.39], [0.68, 8.16, 6.57], [-0.67, 7.36, 8.78], [2.03, 8.92, 10.98], [0.66, 8.11, 13.17], [2.01, 8.89, 15.36], [-0.68, 7.35, 17.55], [0.67, 8.13, 19.75], [2.01, 8.91, 21.95], [-0.67, 7.36, 24.14], [-0.67, 2.72, 2.2], [2.01, 4.28, 4.39], [0.66, 3.5, 6.59], [-0.68, 2.74, 8.83], [1.99, 4.26, 10.98], [0.65, 3.48, 13.15], [2.01, 4.24, 15.36], [-0.68, 2.69, 17.56], [0.67, 3.48, 19.75], [2.01, 4.26, 21.95], [-0.67, 2.71, 24.14], [0.67, 5.05, 2.2], [3.35, 6.6, 4.4], [2.01, 5.83, 6.6], [0.66, 5.04, 8.8], [3.35, 6.66, 10.98], [2.0, 5.79, 13.16], [3.35, 6.57, 15.36], [0.67, 5.02, 17.55], [2.01, 5.8, 19.75], [3.36, 6.58, 21.95], [0.67, 5.04, 24.14], [2.02, 7.38, 2.2], [4.7, 8.93, 4.38], [3.36, 8.16, 6.59], [2.01, 7.38, 8.8], [6.04, 9.53, 11.09], [3.36, 8.13, 13.15], [4.69, 8.89, 15.37], [2.02, 7.35, 17.56], [3.36, 8.13, 19.75], [4.7, 8.91, 21.95], [2.01, 7.36, 24.14], [0.67, 0.4, 2.2], [3.36, 1.95, 4.38], [2.02, 1.18, 6.6], [0.67, 0.41, 8.79], [3.44, 1.84, 10.98], [2.02, 1.14, 13.16], [3.35, 1.91, 15.37], [0.67, 0.37, 17.55], [2.01, 1.15, 19.75], [3.36, 1.93, 21.95], [0.67, 0.38, 24.14], [2.01, 2.72, 2.2], [4.7, 4.28, 4.4], [3.34, 3.51, 6.58], [2.01, 2.73, 8.8], [4.68, 4.28, 10.98], [3.35, 3.46, 13.17], [4.7, 4.24, 15.36], [2.01, 2.7, 17.56], [3.36, 3.48, 19.75], [4.7, 4.25, 21.95], [2.01, 2.71, 24.14], [3.36, 5.05, 2.2], [6.04, 6.61, 4.39], [4.7, 5.83, 6.6], [3.35, 5.07, 8.79], [6.04, 6.7, 10.99], [4.69, 5.81, 13.16], [6.04, 6.55, 15.38], [3.35, 5.02, 17.55], [4.7, 5.8, 19.75], [6.04, 6.58, 21.95], [3.36, 5.04, 24.14], [4.7, 2.72, 2.2], [7.39, 4.28, 4.39], [6.04, 3.5, 6.58], [4.69, 2.71, 8.78], [7.41, 4.28, 10.98], [6.04, 3.44, 13.14], [7.39, 4.24, 15.36], [4.7, 2.69, 17.55], [6.04, 3.47, 19.75], [7.39, 4.25, 21.95], [4.7, 2.71, 24.14], [6.05, 5.05, 2.2], [8.74, 6.6, 4.4], [7.39, 5.83, 6.6], [6.04, 5.08, 8.78], [8.74, 6.66, 10.98], [7.39, 5.81, 13.16], [8.73, 6.57, 15.36], [6.04, 5.01, 17.56], [7.39, 5.8, 19.75], [8.73, 6.58, 21.95], [6.04, 5.03, 24.14], [-2.02, 7.07, 10.75]]}, "run_times": ["search for forms and paths on the learned potential PET-MAD, 23 runs (107 to 145 atoms): 2 to 991 s each on 8 vCPUs (AMD EPYC, Intel Xeon).", "search for forms and paths on the learned potential PET-MAD, 2 runs (143 to 145 atoms): 479 to 842 s each on 16 vCPUs (AMD EPYC, Intel Xeon).", "force constants on the learned potential PET-MAD, from which DFT's optimiser starts, 10 runs (143 to 145 atoms): 42 to 114 s each on 8 vCPUs (AMD EPYC, Intel Xeon).", "r²SCAN relaxations of forms, paths and saddles in the DFT code, 13 runs (143 to 145 atoms): 13 to 67 s each on one H100.", "r²SCAN single point, with a search for lower electronic states, in the DFT code, 17 runs (107 to 145 atoms): 33 to 65 s each on one H100.", "PBEsol stresses of the perfect crystal, for its lattice, in the DFT code (1 atoms): 6 s on 16 vCPUs (AMD EPYC).", "PBEsol single point, with a search for lower electronic states, in the DFT code, 8 runs (143 to 145 atoms): 25 to 34 s each on one H100.", "RPBE stresses of the perfect crystal, for its lattice, in the DFT code (1 atoms): 5 s on 16 vCPUs (AMD EPYC).", "RPBE single point, with a search for lower electronic states, in the DFT code, 8 runs (143 to 145 atoms): 28 to 35 s each on one H100.", "r²SCAN single point, with a search for lower electronic states, in the DFT code, 2 runs (108 to 144 atoms): 39 to 54 s each on one H200.", "PBEsol single point, with a search for lower electronic states, in the DFT code (144 atoms): 29 s on one H200.", "RPBE single point, with a search for lower electronic states, in the DFT code (144 atoms): 31 s on one H200.", "r²SCAN relaxations of forms, paths and saddles in the DFT code, 11 runs (107 to 109 atoms): 252 to 2,412 s each on 8 vCPUs (AMD EPYC, Intel Xeon).", "PBEsol single point, with a search for lower electronic states, in the DFT code, 6 runs (107 to 109 atoms): 139 to 561 s each on 8 vCPUs (AMD EPYC, AMD EPYC 9755).", "RPBE single point, with a search for lower electronic states, in the DFT code, 6 runs (107 to 109 atoms): 259 to 474 s each on 8 vCPUs (AMD EPYC, AMD EPYC 9755)."]}